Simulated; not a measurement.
{"material": "Fm-3m ScN(100) on P2₁/m HfSe₃(001)", "family": "junctions of semiconductors and insulators", "design": {"substrate": "HfSe3", "film": "ScN", "fit": 1}, "method": "One abrupt interface between two stoichiometric slabs in vacuum, at 0 K, with the film strained to the substrate. Indices are on the axes of each space group's standard setting. Each crystal was relaxed beforehand in r²SCAN+rVV10 in VASP. The learned potential PET-MAD ranked its faces and endings, and with D3 chose the arrangement, and but for magnetic metals and some other magnets set the film's thinning and inner displacements and each slab's far face, which DFT holds as they are. r²SCAN+rVV10 in our DFT code (PAW, 480 eV, dipole correction) relaxed up to 6 Å on each side of the interface, and the same atoms of each slab alone, for up to three pairs of endings. The values are those of the pair with the highest work of separation less the cost of its two cuts, which is the potential's less what the bare slabs gain in DFT. Band edges are those of the unstrained bulk crystals in HSE06, plus any spin–orbit shift from r²SCAN in VASP, lined up by the atoms' potentials in each slab's middle, and followed to the interface along any field there.", "check_against_measurements": {"summary": "The valence offsets were compared with published measurements on 103 pairs, whatever face was measured, and the conduction offsets on 40, many of them derived from measured gaps. They were 0.91 and 0.93 eV off (root mean square). Half of the valence offsets were within 0.38 eV, but 19 missed by over 1 eV, and the worst by 3.9 eV. Sorted afterwards, those with a face that is said to be made neutral by a partly filled plane, or with a warning of a field, did no better than predicting no change, and those with a gap of over 6 eV were about 1.2 eV off. The work and the dipole are unchecked. About a fifth of the library was added after this comparison: most of its magnets, ordered alloys and semimetals, every crystal of over 24 atoms, and those with Pr, Nd or a noble gas.", "properties": {"valence offset": {"bar": "missed, with a mean error in a change of 0.92 eV, against a bar of 0.35 and 1.76 for predicting no change", "least_change_taken_as_resolved": "0.95 eV"}, "conduction offset": {"bar": "missed, with a mean error in a change of 0.70 eV, against a bar of 0.35 and 1.42 for predicting no change", "least_change_taken_as_resolved": "0.95 eV"}}}, "known_limit": "Our DFT code often warns that a k-mesh, which is shifted off Γ, lacks the crystal's symmetry. For 107 bulk crystals with that warning, the HSE06 gaps were within 0.1 eV of VASP's. Its effect on the slabs is untested.", "warnings": ["Nothing tests how far the two crystals would react in time, or whether this interface could be grown. Other faces, endings or oxygen contents can give very different values."], "caution": "Some of these results are doubtful; see the notes after them.", "substrate": {"formula": "HfSe3", "space_group": "P2_1/m", "lattice_lengths_A": [5.377, 3.723, 9.495], "face": "(001)", "cells_in_the_ending": 1, "outer_planes_before_relaxing": "Se₂, Hf at 1.6 Å, Se at 2.6 Å", "on_the_relaxed_bare_face": "each element's outermost atom lies at a depth of 0.0 Å for Se and 1.6 Å for Hf", "hse06_gap_eV": 0.83, "r2scan_rvv10_gap_without_spin_orbit_coupling_eV": 0.45, "spin_orbit_coupling_included": true, "bare_ionisation_energy_eV": 5.62, "bare_electron_affinity_eV": 4.79}, "film": {"formula": "ScN", "space_group": "Fm-3m", "lattice_lengths_A": [4.503, 4.503, 4.503], "face": "(100)", "cells_in_the_ending": 1, "outer_planes_before_relaxing": "ScN, ScN at 2.3 Å", "on_the_relaxed_bare_face": "each element's outermost atom lies at a depth of 0.0 Å for N and 0.0 Å for Sc", "note": "The lattice lengths are the unstrained crystal's, and the bare levels the strained film's.", "hse06_gap_eV": 0.92, "r2scan_rvv10_gap_without_spin_orbit_coupling_eV": 0.32, "spin_orbit_coupling_included": false, "bare_ionisation_energy_eV": 4.15, "bare_electron_affinity_eV": 3.23}, "fit": "6 cells of ScN(100) on 3 of HfSe₃(001), with [011] along [1-10], in 60.1 Å² and 192 atoms; the film is strained by +2.8% and −4.0% in the plane and +0.4% along its normal", "values": {"valence_offset_eV": -0.01, "conduction_offset_eV": 0.08, "work_of_separation_J_per_m2": 0.6, "shortest_distance_across_A": 3.05, "interface_dipole_eV": -1.48, "alignment": "between types I and II, as the two valence edges are nearly level"}, "standard_errors": {}, "definitions": {"valence_offset_eV": "The film's valence edge less the substrate's.", "conduction_offset_eV": "The film's conduction edge less the substrate's.", "work_of_separation_J_per_m2": "The energy to part the interface into two relaxed slabs, with the film still strained.", "shortest_distance_across_A": "The shortest distance between an atom of the substrate and one of the film.", "interface_dipole_eV": "How far joining raises the film's levels against the substrate's, from where a common vacuum level puts them."}, "search": ["the learned potential PET-MAD, with D3's dispersion, relaxed 32 placings, and has a work of separation of 0.92 J/m² for this one", "HfSe₃ ends, before relaxing and in one cell of its face, in Se₂, Hf at 1.6 Å, Se at 2.6 Å", "ScN ends, before relaxing and in one cell of its face, in ScN, ScN at 2.3 Å"], "other_endings": [], "bonding": "shortest distance across 3.05 Å (Sc–Se, the film's atom first); contacts within 1.17 times their covalent radii and 0.7 Å of both atoms' shortest: Sc–Se 10.0 per nm² at 3.05–3.35 Å", "structure": {"cell_A": [[3.723, 5.377, 0.0], [-7.446, 5.377, 0.0], [0.0, 0.0, 61.44]], "symbols": "Se Se Hf Se Se Hf Se Se Se Se Hf Se Se Hf Se Se Se Se Hf Se Se Hf Se Se Se Se Hf Se Se Hf Se Se Se Se Hf Se Se Hf Se Se Se Se Hf Se Se Hf Se Se Se Se Hf Se Se Hf Se Se Se Se Hf Se Se Hf Se Se Se Se Hf Se Se Hf Se Se Sc N Sc N Sc N Sc N Sc N Sc N Sc N Sc N Sc N Sc N Sc N Sc N Sc N Sc N Sc N Sc N Sc N Sc N Sc N Sc N Sc N Sc N Sc N Sc N Sc N Sc N Sc N Sc N Sc N Sc N Sc N Sc N Sc N Sc N Sc N Sc N Sc N Sc N Sc N Sc N Sc N Sc N Sc N Sc N Sc N Sc N Sc N Sc N Sc N Sc N Sc N Sc N Sc N Sc N Sc N Sc N Sc N Sc N Sc N Sc N", "substrate_atoms": 72, "positions_from_the_learned_potential_A": [[-6.51, 5.16, 6.68], [-2.8, 7.52, 6.7], [-0.93, 6.34, 8.3], [-4.65, 3.65, 9.29], [-2.79, 6.33, 10.27], [-2.79, 9.02, 11.26], [-0.93, 7.83, 12.85], [-4.65, 4.82, 12.89], [-2.79, 6.39, 16.1], [-2.79, 8.75, 16.13], [-0.93, 7.56, 17.73], [-4.65, 4.88, 18.7], [-2.79, 7.56, 19.69], [-6.52, 4.88, 20.67], [-4.65, 3.68, 22.27], [-0.93, 6.05, 22.3], [-2.79, 7.62, 25.51], [-2.79, 9.99, 25.54], [-4.65, 3.42, 27.14], [-0.93, 6.1, 28.15], [-2.79, 8.79, 29.08], [-2.79, 6.11, 30.16], [-4.72, 4.77, 31.63], [-0.86, 7.44, 31.62], [0.93, 5.16, 6.68], [0.92, 2.14, 6.7], [-4.66, 6.34, 8.3], [-4.65, 9.03, 9.29], [-6.52, 6.33, 10.27], [0.93, 3.65, 11.26], [-4.65, 7.83, 12.85], [2.79, 4.82, 12.89], [-6.52, 6.39, 16.1], [0.93, 3.38, 16.13], [-4.65, 7.56, 17.73], [2.79, 4.88, 18.7], [0.93, 2.18, 19.69], [0.93, 4.88, 20.67], [-4.65, 9.06, 22.27], [-4.65, 6.05, 22.3], [0.93, 2.24, 25.51], [0.93, 4.61, 25.54], [-4.65, 8.79, 27.14], [-4.65, 6.11, 28.16], [0.93, 3.42, 29.1], [-6.52, 6.12, 30.13], [2.79, 4.8, 31.66], [-4.61, 7.43, 31.71], [-2.79, 5.16, 6.68], [-2.8, 2.14, 6.7], [-0.93, 0.96, 8.3], [-0.93, 3.65, 9.29], [0.93, 6.33, 10.27], [-2.79, 3.65, 11.26], [-0.93, 2.45, 12.85], [-0.93, 4.82, 12.89], [0.93, 6.39, 16.1], [-2.79, 3.38, 16.13], [-0.93, 2.18, 17.73], [-0.93, 4.88, 18.7], [-2.79, 2.18, 19.69], [-2.79, 4.88, 20.67], [-0.93, 3.68, 22.27], [2.79, 6.05, 22.3], [-2.79, 2.24, 25.51], [-2.79, 4.61, 25.54], [-0.93, 3.42, 27.14], [-0.93, 0.73, 28.14], [-2.79, 3.42, 29.08], [0.94, 6.1, 30.12], [-0.96, 4.79, 31.71], [-0.93, 2.04, 31.67], [-3.67, 4.82, 54.74], [-5.84, 4.38, 54.76], [-5.84, 4.38, 52.56], [-3.67, 4.82, 52.57], [-3.67, 4.82, 50.34], [-5.84, 4.37, 50.34], [-5.84, 4.37, 48.07], [-3.67, 4.82, 48.07], [-3.67, 4.82, 45.81], [-5.84, 4.37, 45.81], [-5.84, 4.37, 43.55], [-3.67, 4.82, 43.55], [-3.67, 4.82, 41.29], [-5.84, 4.37, 41.29], [-5.84, 4.37, 39.06], [-3.67, 4.82, 39.09], [-3.66, 4.83, 36.82], [-5.84, 4.38, 36.84], [-5.84, 4.37, 34.61], [-3.65, 4.82, 34.7], [-1.19, 3.03, 54.74], [-3.36, 2.58, 54.76], [-3.36, 2.58, 52.56], [-1.19, 3.03, 52.57], [-1.19, 3.03, 50.34], [-3.36, 2.58, 50.34], [-3.36, 2.58, 48.07], [-1.19, 3.03, 48.07], [-1.19, 3.03, 45.81], [-3.36, 2.58, 45.81], [-3.36, 2.58, 43.55], [-1.19, 3.03, 43.55], [-1.19, 3.03, 41.29], [-3.36, 2.58, 41.29], [-3.36, 2.58, 39.06], [-1.19, 3.03, 39.09], [-1.19, 3.03, 36.82], [-3.36, 2.58, 36.83], [-3.36, 2.57, 34.61], [-1.19, 3.05, 34.71], [-6.15, 6.61, 54.74], [-0.88, 0.79, 54.76], [-0.88, 0.79, 52.56], [-6.15, 6.62, 52.57], [-6.15, 6.61, 50.34], [-0.88, 0.79, 50.34], [-0.88, 0.79, 48.07], [-6.15, 6.61, 48.07], [-6.15, 6.61, 45.81], [-0.88, 0.79, 45.81], [-0.88, 0.79, 43.55], [-6.15, 6.61, 43.55], [-6.15, 6.61, 41.29], [-0.88, 0.79, 41.29], [-0.88, 0.79, 39.06], [-6.15, 6.62, 39.09], [-6.16, 6.6, 36.81], [-0.88, 0.79, 36.84], [-0.88, 0.79, 34.54], [-6.17, 6.61, 34.68], [-1.81, 7.51, 54.74], [-3.98, 7.06, 54.76], [-3.98, 7.06, 52.56], [-1.81, 7.51, 52.57], [-1.81, 7.51, 50.34], [-3.98, 7.06, 50.34], [-3.98, 7.06, 48.07], [-1.81, 7.51, 48.07], [-1.81, 7.51, 45.81], [-3.98, 7.06, 45.81], [-3.98, 7.06, 43.55], [-1.81, 7.51, 43.55], [-1.81, 7.51, 41.29], [-3.98, 7.06, 41.29], [-3.98, 7.06, 39.06], [-1.81, 7.52, 39.09], [-1.81, 7.51, 36.82], [-3.99, 7.06, 36.85], [-3.98, 7.07, 34.59], [-1.83, 7.53, 34.7], [0.67, 5.72, 54.74], [-1.5, 5.27, 54.76], [-1.5, 5.27, 52.56], [0.67, 5.72, 52.57], [0.67, 5.72, 50.34], [-1.5, 5.27, 50.34], [-1.5, 5.27, 48.07], [0.67, 5.72, 48.07], [0.67, 5.72, 45.81], [-1.5, 5.27, 45.81], [-1.5, 5.27, 43.55], [0.67, 5.72, 43.55], [0.67, 5.72, 41.29], [-1.5, 5.27, 41.29], [-1.5, 5.27, 39.06], [0.67, 5.72, 39.09], [0.68, 5.72, 36.81], [-1.49, 5.28, 36.85], [-1.5, 5.26, 34.59], [0.69, 5.73, 34.68], [-4.29, 9.3, 54.74], [0.98, 3.48, 54.76], [0.98, 3.48, 52.56], [-4.29, 9.3, 52.57], [-4.29, 9.3, 50.34], [0.98, 3.48, 50.34], [0.98, 3.48, 48.07], [-4.29, 9.3, 48.07], [-4.29, 9.3, 45.81], [0.98, 3.48, 45.81], [0.98, 3.48, 43.55], [-4.29, 9.3, 43.55], [-4.29, 9.3, 41.29], [0.98, 3.48, 41.29], [0.98, 3.48, 39.06], [-4.29, 9.3, 39.09], [-4.29, 9.31, 36.82], [0.98, 3.48, 36.83], [0.98, 3.47, 34.63], [-4.29, 9.28, 34.71]], "relaxed_positions_A": [[-6.51, 5.16, 6.68], [-2.8, 7.52, 6.7], [-0.93, 6.34, 8.3], [-4.65, 3.65, 9.29], [-2.79, 6.33, 10.27], [-2.79, 9.02, 11.26], [-0.93, 7.83, 12.85], [-4.65, 4.82, 12.89], [-2.79, 6.39, 16.1], [-2.79, 8.75, 16.13], [-0.93, 7.56, 17.73], [-4.65, 4.88, 18.7], [-2.79, 7.56, 19.69], [-6.52, 4.88, 20.67], [-4.65, 3.68, 22.27], [-0.93, 6.05, 22.3], [-2.79, 7.62, 25.51], [-2.79, 9.99, 25.54], [-4.65, 3.42, 27.14], [-0.93, 6.1, 28.14], [-2.8, 8.79, 29.09], [-2.79, 6.1, 30.13], [-4.72, 4.81, 31.65], [-0.87, 7.4, 31.64], [0.93, 5.16, 6.68], [0.92, 2.14, 6.7], [-4.66, 6.34, 8.3], [-4.65, 9.03, 9.29], [-6.52, 6.33, 10.27], [0.93, 3.65, 11.26], [-4.65, 7.83, 12.85], [2.79, 4.82, 12.89], [-6.52, 6.39, 16.1], [0.93, 3.38, 16.13], [-4.65, 7.56, 17.73], [2.79, 4.88, 18.7], [0.93, 2.18, 19.69], [0.93, 4.88, 20.67], [-4.65, 9.06, 22.27], [-4.65, 6.05, 22.3], [0.93, 2.24, 25.51], [0.93, 4.61, 25.54], [-4.65, 8.79, 27.14], [-4.65, 6.11, 28.15], [0.93, 3.41, 29.1], [-6.53, 6.11, 30.11], [2.77, 4.81, 31.65], [-4.61, 7.39, 31.71], [-2.79, 5.16, 6.68], [-2.8, 2.14, 6.7], [-0.93, 0.96, 8.3], [-0.93, 3.65, 9.29], [0.93, 6.33, 10.27], [-2.79, 3.65, 11.26], [-0.93, 2.45, 12.85], [-0.93, 4.82, 12.89], [0.93, 6.39, 16.1], [-2.79, 3.38, 16.13], [-0.93, 2.18, 17.73], [-0.93, 4.88, 18.7], [-2.79, 2.18, 19.69], [-2.79, 4.88, 20.67], [-0.93, 3.68, 22.27], [2.79, 6.05, 22.3], [-2.79, 2.24, 25.51], [-2.79, 4.61, 25.54], [-0.93, 3.42, 27.14], [-0.93, 0.73, 28.13], [-2.79, 3.42, 29.09], [0.94, 6.1, 30.11], [-0.96, 4.82, 31.72], [-0.92, 2.01, 31.67], [-3.67, 4.82, 54.88], [-5.84, 4.38, 54.91], [-5.84, 4.38, 52.7], [-3.67, 4.82, 52.72], [-3.67, 4.82, 50.48], [-5.84, 4.38, 50.48], [-5.84, 4.38, 48.22], [-3.67, 4.82, 48.22], [-3.67, 4.82, 45.96], [-5.84, 4.38, 45.96], [-5.84, 4.38, 43.7], [-3.67, 4.82, 43.7], [-3.67, 4.82, 41.44], [-5.84, 4.38, 41.44], [-5.84, 4.38, 39.18], [-3.67, 4.82, 39.21], [-3.67, 4.83, 36.93], [-5.84, 4.38, 36.94], [-5.84, 4.38, 34.7], [-3.65, 4.82, 34.78], [-1.19, 3.03, 54.88], [-3.36, 2.59, 54.91], [-3.36, 2.59, 52.7], [-1.19, 3.03, 52.72], [-1.19, 3.03, 50.48], [-3.36, 2.58, 50.48], [-3.36, 2.58, 48.22], [-1.19, 3.03, 48.22], [-1.19, 3.03, 45.96], [-3.36, 2.58, 45.96], [-3.36, 2.58, 43.7], [-1.19, 3.03, 43.7], [-1.19, 3.03, 41.44], [-3.36, 2.58, 41.44], [-3.36, 2.58, 39.18], [-1.19, 3.03, 39.21], [-1.19, 3.03, 36.93], [-3.36, 2.58, 36.94], [-3.37, 2.58, 34.71], [-1.19, 3.05, 34.8], [-6.15, 6.62, 54.88], [-0.88, 0.79, 54.91], [-0.88, 0.79, 52.7], [-6.15, 6.62, 52.72], [-6.15, 6.62, 50.48], [-0.88, 0.79, 50.48], [-0.88, 0.79, 48.22], [-6.15, 6.62, 48.22], [-6.15, 6.62, 45.96], [-0.88, 0.79, 45.96], [-0.88, 0.79, 43.7], [-6.15, 6.62, 43.7], [-6.15, 6.62, 41.44], [-0.88, 0.79, 41.44], [-0.88, 0.79, 39.18], [-6.15, 6.62, 39.21], [-6.16, 6.61, 36.93], [-0.88, 0.79, 36.94], [-0.88, 0.79, 34.66], [-6.17, 6.61, 34.77], [-1.81, 7.51, 54.88], [-3.98, 7.07, 54.91], [-3.98, 7.07, 52.7], [-1.81, 7.51, 52.72], [-1.81, 7.51, 50.48], [-3.98, 7.06, 50.48], [-3.98, 7.06, 48.22], [-1.81, 7.51, 48.22], [-1.81, 7.51, 45.96], [-3.98, 7.06, 45.96], [-3.98, 7.06, 43.7], [-1.81, 7.51, 43.7], [-1.81, 7.51, 41.44], [-3.98, 7.06, 41.44], [-3.98, 7.07, 39.18], [-1.81, 7.51, 39.21], [-1.81, 7.51, 36.93], [-3.98, 7.06, 36.95], [-3.98, 7.08, 34.69], [-1.83, 7.52, 34.78], [0.67, 5.72, 54.88], [-1.5, 5.27, 54.91], [-1.5, 5.27, 52.7], [0.67, 5.72, 52.72], [0.67, 5.72, 50.48], [-1.5, 5.27, 50.48], [-1.5, 5.27, 48.22], [0.67, 5.72, 48.22], [0.67, 5.72, 45.96], [-1.5, 5.27, 45.96], [-1.5, 5.27, 43.7], [0.67, 5.72, 43.7], [0.67, 5.72, 41.44], [-1.5, 5.27, 41.44], [-1.5, 5.27, 39.18], [0.67, 5.72, 39.21], [0.67, 5.72, 36.93], [-1.5, 5.27, 36.95], [-1.5, 5.26, 34.69], [0.68, 5.73, 34.77], [-4.29, 9.3, 54.88], [0.98, 3.48, 54.91], [0.98, 3.48, 52.7], [-4.29, 9.31, 52.72], [-4.29, 9.3, 50.48], [0.98, 3.48, 50.48], [0.98, 3.48, 48.22], [-4.29, 9.3, 48.22], [-4.29, 9.3, 45.96], [0.98, 3.48, 45.96], [0.98, 3.48, 43.7], [-4.29, 9.3, 43.7], [-4.29, 9.3, 41.44], [0.98, 3.48, 41.44], [0.98, 3.48, 39.18], [-4.29, 9.3, 39.21], [-4.29, 9.31, 36.93], [0.98, 3.48, 36.94], [0.98, 3.48, 34.72], [-4.28, 9.29, 34.8]], "largest_force_eV_per_A": 0.028}, "notes_on_the_results": {"warnings": ["The slab of ScN carries a field, by which its levels are put 0.22 eV higher at the interface than in its middle. The values are less sure for that.", "The joined cell has next to no gap in r²SCAN, so the offsets depend on how the states there are filled."]}, "run_times": ["structure search with the learned potential PET-MAD and D3 (192 atoms): 244 s on 16 vCPUs (AMD EPYC).", "r²SCAN+rVV10 potentials and edges of a bulk crystal in our DFT code, 2 runs (2 to 8 atoms): 3 to 6 s each on 16 vCPUs (AMD EPYC).", "HSE06 band edges of a bulk crystal in our DFT code, 2 runs (2 to 8 atoms): 4 to 15 s each on 16 vCPUs (AMD EPYC).", "r²SCAN+rVV10 relaxation of a slab in our DFT code, 3 runs (72 to 192 atoms): 273 to 2,011 s each on 16 vCPUs (AMD EPYC, Intel Xeon).", "r²SCAN+rVV10 single point of a slab in our DFT code, 3 runs (72 to 192 atoms): 36 to 439 s each on 16 vCPUs (AMD EPYC)."]}